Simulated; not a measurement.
{"formula": "FrLaNb2O7", "space_group": "P4/mmm", "property": "orbital make-up of the electronic states", "method": {"name": "r²SCAN, with Löwdin's projections of the states", "program": "our DFT code", "known_error": "In our tests on 61 crystals, our DFT code and VASP agreed within 0.05 eV on a centre and 1 point on a share nine times in ten, but another choice of orbitals often changes a share by 10 to 60% of itself, and typically moves a centre by 0.1 eV, or by 0.3 for an early metal's d and 0.7 for a metal's p."}, "notes": ["Our DFT code projects the states on free atoms' orbitals, made orthogonal by Löwdin's method, and our own script averages over energy, so counts and shares are approximate.", "A shell's centre is the mean energy of the middle 80% of its filled states, over all its element's atoms, and its marks are the means around their 10% and 90% points. Its count includes its share of the bonds, so a formally empty shell has one too.", "What a shell has below the lowest energy that is counted, as in the 2s bands of N, O and F, is left out, so its count can be short.", "Energies are from the valence-band top, and states are counted down to −12 eV. A shell may have gaps between its marks, so its centre is a mean and needn't be a level. Weight in a distant band can pull a mark far out, and the centre too.", "The shares of the highest filled and the lowest empty state are means over any states that are degenerate with them. Those within 0.3 eV can differ, since a flatter band nearby can outweigh that state.", "The rest of the states lies in shells that aren't named, such as most elements' outer s, or in no orbital, as between the atoms. Most metals' empty p shells aren't projected on, so their neighbours' counts and shares take in part of that weight.", "The d shell of La is wide enough to take in part of the neighbours' states, so its weight in the filled states can be too high.", "The f shell of La is empty in the free atom, so its count is mixed in from other states, and its weight in the filled states depends much on the projection.", "The values leave out spin–orbit coupling.", "The remaining notes are on the crystal's structure and ground state.", "Nearly all the compounds of Fr from which the hull is built are copies of like elements' compounds, so a missing competing phase is likelier than usual.", "The gap in r²SCAN is typically 20 to 30% too narrow, by our tests."], "values": {"filled_shells": {"La 5d": {"electrons_per_atom": 1.1, "centre_eV": -2.74, "lower_mark_eV": -4.6, "upper_mark_eV": -0.8}, "La 4f": {"electrons_per_atom": 0.2, "centre_eV": -1.65, "lower_mark_eV": -4.0, "upper_mark_eV": -0.3}, "Nb 4d": {"electrons_per_atom": 2.5, "centre_eV": -3.77, "lower_mark_eV": -5.2, "upper_mark_eV": -1.9}, "O 2p": {"electrons_per_atom": 4.9, "centre_eV": -2.32, "lower_mark_eV": -4.6, "upper_mark_eV": -0.5}}, "shares_within_0.3_eV_of_the_valence_band_top_percent": {"O 2p": 94, "La 5d": 2, "La 4f": 1, "Nb 4d": 1, "the rest": 3}, "shares_within_0.3_eV_of_the_conduction_band_bottom_percent": {"Nb 4d": 93, "O 2p": 3, "La 5d": 2, "La 4f": 2, "the rest": 1}, "shares_of_the_highest_filled_state_percent": {"O 2p": 95, "La 4f": 3, "the rest": 2}, "shares_of_the_lowest_empty_state_percent": {"Nb 4d": 96, "La 5d": 4}}, "structure": {"cell": {"a": 3.912, "c": 11.456}, "sites": [["Fr", "1a", 0, 0, 0], ["La", "1b", 0, 0, 0.5], ["Nb", "2h", 0.5, 0.5, 0.303], ["O", "1d", 0.5, 0.5, 0.5], ["O", "2h", 0.5, 0.5, 0.1482], ["O", "4i", 0, 0.5, 0.3392]], "relaxed_in": "r²SCAN", "starting_structure": "a guess, made by putting other elements into another crystal's structure, with its cell estimated from like compounds, by learned potentials and a fit to DFT's volumes"}, "ground_state": {"method": "r²SCAN", "program": "our DFT code", "energy_above_hull_meV_per_atom": 10, "magnetic_order": "none"}, "run_times": {"this_property": ["Our DFT code, r²SCAN single point with density of states (11 atoms, 147 k-points, 980-point k-mesh for the density of states): 11 s on 16 vCPUs (Intel Xeon)."]}}